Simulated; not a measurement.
{"formula": "La8O5N3", "space_group": "R-3m", "property": "plasma frequency and Fermi velocity", "method": {"name": "r²SCAN", "program": "The DFT code and BoltzTraP2 26.3.1", "known_error": "In our tests on 28 metals, its plasma frequencies missed the measured ones by 13% in the median and were mostly too high, most of all in the magnets Fe and FeSn, at 1.7 and 2.6 times the measured."}, "notes": ["The sums over the Fermi surface are at 300 K, without spin–orbit coupling. The plasma frequency is Drude's, unscreened. All electrons are taken to have one mean free path λ, which isn't calculated. Correlations that make electrons heavier are left out."], "caution": "Some of these results are doubtful; see the notes after them.", "structure": {"cell": {"a": 7.356, "c": 18.014}, "sites": [["La", "6c", 0, 0, 0.2513], ["La", "18h", 0.1653, 0.8347, 0.5847], ["O", "3a", 0, 0, 0], ["O", "3b", 0, 0, 0.5], ["O", "9d", 0.5, 0, 0.5], ["N", "9e", 0.5, 0, 0]], "relaxed_in": "r²SCAN", "starting_structure": "a guess, made by putting other elements into another crystal's structure, and relaxing or resizing it with learned potentials"}, "values": {"plasma_frequency_eV": 4.95, "rms_fermi_velocity_1e5_m_per_s": 7.04, "resistivity_times_mean_free_path_1e-16_ohm_m2": 14.8, "lowest_plasma_frequency_eV": 4.84, "highest_plasma_frequency_eV": 5.0, "resistivity_times_mean_free_path_along_best_axis_1e-16_ohm_m2": 14.6, "resistivity_times_mean_free_path_along_worst_axis_1e-16_ohm_m2": 15.2}, "ground_state": {"method": "r²SCAN", "program": "dft", "energy_above_hull_meV_per_atom": 1, "magnetic_order": "none"}, "notes_on_the_results": {"notes": ["The plasma frequency is 5.00 eV in the ab plane and 4.84 along c, with a root mean square of 4.95. On their own k-mesh, these sums have 0.33 states per eV and atom at the Fermi level.", "The resistivity times λ is 14.6 × 10⁻¹⁶ Ω m² in the ab plane and 15.2 along c, with a harmonic mean of 14.8.", "A check of the slopes at some points suggests that the interpolation makes the plasma frequency about 5% too low."]}, "run_times": {"this_property": ["r²SCAN single point with band energies, 25 runs (16 atoms, 196 k-points): from 13 s (bands at 44 k-points) to 91 s (bands at 1,303 k-points) on 16 vCPUs (AMD EPYC), summing to 25 min.", "BoltzTraP2, band interpolation and Boltzmann transport, 5 runs (16 atoms, 6 bands): from 7 s (85 irreducible k-points) to 22 s (1,469 irreducible k-points) on 4 vCPUs (AMD EPYC), summing to 54 s.", "BoltzTraP2, band interpolation and Boltzmann transport, 2 runs (16 atoms, 6 bands): 91 s (4,237 irreducible k-points) and 11 min (11,726 irreducible k-points) on 32 vCPUs.", "Together these used 13 vCPU-hours."]}}